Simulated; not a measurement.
{"formula": "BaTeF6", "space_group": "P2_1/c", "property": "orbital make-up of the electronic states", "method": {"name": "r²SCAN, with Löwdin's projections of the states", "program": "our DFT code", "known_error": "In our tests on 61 crystals, our DFT code and VASP agreed within 0.05 eV on a centre and 1 point on a share nine times in ten, but another choice of orbitals often changes a share by 10 to 60% of itself, and typically moves a centre by 0.1 eV, or by 0.3 for an early metal's d and 0.7 for a metal's p."}, "notes": ["Our DFT code projects the states on free atoms' orbitals, made orthogonal by Löwdin's method, and our own script averages over energy, so counts and shares are approximate.", "A shell's centre is the mean energy of the middle 80% of its filled states, over all its element's atoms, and its marks are the means around their 10% and 90% points. Its count includes its share of the bonds, so a formally empty shell has one too.", "What a shell has below the lowest energy that is counted, as in the 2s bands of N, O and F, is left out, so its count can be short.", "Energies are from the valence-band top, and states are counted down to −12 eV, or −17 for Ba 5p and Te 5s. A shell may have gaps between its marks, so its centre is a mean and needn't be a level. Weight in a distant band can pull a mark far out, and the centre too.", "The shares of the highest filled and the lowest empty state are means over any states that are degenerate with them. Those within 0.3 eV can differ, since a flatter band nearby can outweigh that state.", "The rest of the states lies in shells that aren't named, such as most elements' outer s, or in no orbital, as between the atoms. Most metals' empty p shells aren't projected on, so their neighbours' counts and shares take in part of that weight.", "The empty d shell of Ba is projected on for the shares, and not for the counts.", "The d shell of Ba is wide enough to take in part of the neighbours' states, so its weight in the filled states can be too high.", "These states are calculated without spin–orbit coupling, which would split Ba 5p and Te 5p.", "The remaining notes are on the crystal's structure and ground state.", "The gap of a halide in r²SCAN is typically 25 to 35% too narrow, by our tests.", "With spin–orbit coupling a gap in r²SCAN is usually too narrow, so it needn't be nearer the real one than the gap without."], "caution": "The crystal's structure or ground state is in some doubt; see the notes after the results.", "structure": {"cell": {"a": 4.675, "b": 12.77, "c": 8.638, "beta": 101.3}, "sites": [["Ba", "4e", 0.1531, 0.0056, 0.2889], ["Te", "4e", 0.41, 0.7253, 0.5368], ["F", "4e", 0.1376, 0.6016, 0.4901], ["F", "4e", 0.2226, 0.1942, 0.4505], ["F", "4e", 0.213, 0.7047, 0.8348], ["F", "4e", 0.2947, 0.5518, 0.0855], ["F", "4e", 0.3557, 0.1179, 0.8259], ["F", "4e", 0.428, 0.1543, 0.1196]], "relaxed_in": "r²SCAN", "starting_structure": "a guess, made by putting other elements into another crystal's structure, and relaxing or resizing it with learned potentials"}, "values": {"filled_shells": {"Ba 5p": {"electrons_per_atom": 6.0, "centre_eV": -9.35, "lower_mark_eV": -9.6, "upper_mark_eV": -8.2}, "Te 5s": {"electrons_per_atom": 1.6, "centre_eV": -7.56, "lower_mark_eV": -10.5, "upper_mark_eV": -0.3}, "Te 5p": {"electrons_per_atom": 1.5, "centre_eV": -4.88, "lower_mark_eV": -5.7, "upper_mark_eV": -0.8}, "F 2p": {"electrons_per_atom": 5.7, "centre_eV": -2.91, "lower_mark_eV": -5.5, "upper_mark_eV": -1.1}}, "shares_within_0.3_eV_of_the_valence_band_top_percent": {"F 2p": 65, "Te 5s": 22, "Te 5p": 10, "Ba 5d": 1, "the rest": 2}, "shares_within_0.3_eV_of_the_conduction_band_bottom_percent": {"Te 5p": 57, "F 2p": 20, "Ba 5d": 7, "Te 5s": 3, "the rest": 12}, "shares_of_the_highest_filled_state_percent": {"F 2p": 62, "Te 5s": 25, "Te 5p": 10, "Ba 5d": 1, "the rest": 1}, "shares_of_the_lowest_empty_state_percent": {"Te 5p": 56, "F 2p": 19, "Ba 5d": 8, "Te 5s": 2, "the rest": 16}}, "ground_state": {"method": "r²SCAN", "program": "our DFT code", "energy_above_hull_meV_per_atom": 0, "magnetic_order": "none"}, "notes_on_the_results": {"notes": ["The highest energy at which Ba 5p holds most of the states is −9.06 eV, and the next band begins 3.25 eV above that.", "The remaining notes are on the crystal's structure and ground state.", "The ground state's band edges weren't searched for again with spin–orbit coupling, so its gap with that may be too wide."]}, "run_times": {"this_property": ["Our DFT code, r²SCAN single point with density of states, 2 runs (32 atoms, 54 k-points, 420-point k-mesh for the density of states): 76 to 87 s each on 16 vCPUs (AMD EPYC).", "Of these, the runs added for the analysis of the shells (methods run: r²SCAN) used 23 vCPU-minutes.", "Of these, the runs added for the analysis of the band edges (methods run: r²SCAN) used 20 vCPU-minutes.", "A calculation may also rest on runs that weren't added for it."]}}